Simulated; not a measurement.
{"material": "Pm-3n V₃Sb(111) on I4/mmm XeF₂(110)", "family": "metals on semiconductors and insulators", "design": {"substrate": "XeF2", "film": "V3Sb", "fit": 1}, "method": "Our DFT code. r²SCAN+rVV10 with PAW at 480 eV and a dipole correction, on two stoichiometric slabs that meet at one interface, in vacuum. A metal's slab is about 12 Å thick, and another's about 18 to 22 Å, or less in the densest crystals. The learned potential PET-MAD, with D3, thins the strained film, relaxes each slab's far face, and searches the placings of a few stored endings. It moves a magnetic metal, and some other magnets, only as a whole, and those thin as a usual metal does. For up to three pairs of endings, DFT then relaxes up to 6 Å on each side of the interface, with the rest of the film rigid, and the same atoms of each slab alone. The values are those of the pair with the highest work of separation less the cost of its two cuts, which is the potential's less what the bare slabs gain in DFT. Band edges are the unstrained bulk crystals' in HSE06, plus spin–orbit shifts from r²SCAN in VASP where an element is as heavy as Cu (in a magnet, only with Se, Br, Te or I). They are lined up by the atoms' potentials in each slab's middle, and followed to the interface along any field there. Where a metal's carriers enter r²SCAN's own bands, they are read just behind the relaxed atoms. The crystals were relaxed once beforehand in VASP's r²SCAN+rVV10, and PET-MAD ranked their faces.", "check_against_measurements": {"summary": "The barriers were compared with published measurements on 249 pairs, whatever face was measured and with a pair's two barriers related by its measured gap, and were 0.45 eV off for electrons and 0.53 for holes (root mean square), with the largest misses on wide gaps. Their differences between two substrates under one metal beat predicting none, though for electrons only narrowly without the gaps of over 5 eV, but those between two metals on one substrate didn't: they were 0.44 eV off against 0.38, though 70% of those measured at 0.2 eV or more had the right sign. The works were compared with those of 62 pairs, mostly from liquid drops on ceramics or glass and then raised by 28% (the median by which the solid metals' calculated surface energies exceed their liquids' measured surface tensions), and were 0.76 J/m² too high on average, most of all on nitrides, SiC and diamond, and their differences were worse than predicting none (1.04 against 0.54 J/m²). The dipole is unchecked. Where two metals' barriers were calculated to differ by 0.65 eV or more, the measured difference was typically a third of that, so a ranking of metals is the calculation's, and may not hold in real contacts. The 25 electron barriers that were calculated at 0.6 eV or less, with 1.5 eV or more for holes, were 0.5 eV too low on average. About a fifth of the library was added after this comparison: most of its magnets, ordered alloys and semimetals, every crystal of over 24 atoms, and those with Pr, Nd or a noble gas. Eleven electron barriers with those metals, seven of them Cr's, were then 0.77 eV off, or 0.43 without Cr on BN, which was 2.2 eV too low. Three more were stopped unfinished.", "properties": {"electron barrier": {"bar": "missed, with an error in a change of substrate of 0.63 eV, against a bar of 0.40 and 1.31 for predicting no change", "least_change_taken_as_resolved": "0.65 eV"}, "hole barrier": {"bar": "missed, with an error in a change of substrate of 0.80 eV, against a bar of 0.40 and 1.71 for predicting no change", "least_change_taken_as_resolved": "0.8 eV"}}, "failed": {"a barrier's change between two metals on one substrate": "an error of 0.44 eV, against a bar of 0.40 and 0.38 for predicting no change", "work of separation": "an error in a change of 1.04 J/m², against a bar of 0.45 and 0.54 for predicting no change"}}, "known_limit": "Against measurements of liquid metals on crystals with a gap, this method's works of separation did worse than predicting no change. They are those of ideal, clean faces, and can be many times the measured ones, above all on diamond, SiC and nitrides. Our DFT code often warns that a k-mesh, which is shifted off Γ, lacks the crystal's symmetry. For 107 bulk crystals with that warning, the HSE06 gaps were within 0.1 eV of VASP's. Its effect on the slabs is untested.", "no_result": "In the learned potential PET-MAD the two crystals' atoms mix at once, so the search found no abrupt interface.", "run_times": ["r²SCAN+rVV10 potentials and edges of a bulk crystal in our DFT code (3 atoms): 5 s on 16 vCPUs (AMD EPYC).", "HSE06 band edges of a bulk crystal in our DFT code (3 atoms): 7 s on 16 vCPUs (AMD EPYC)."]}